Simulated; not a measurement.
{"material": "amorphous Ge₃₇S₆₃", "family": "chalcogenide glasses", "design": {"Ge": 37, "As": 0, "Sb": 0, "Si": 0, "Ga": 0, "chalcogens": {"S": 100}}, "nominal_atomic_percent": {"Ge": 37, "S": 63.0}, "method": "One small cell of this glass, which a learned potential quenched from the melt. r²SCAN-D3 in the DFT code relaxed the atoms without spin, in a cell whose volume the potential had set, and HSE06 was run on the result. A gap lies between a cell's highest filled and lowest empty levels at Γ. The gap without tail states leaves about four orbitals per hundred atoms out of each band. The formation energy is from the elements' crystals, with no correction. The quench is many orders of magnitude faster than any real melt's, and the glass has no hydrogen or pores, so a deposited film may be denser or lighter. This composition may crystallise or unmix when it is really melted. In tests r²SCAN-D3 lowered the potential's resting cells by 20 to 75 meV/atom, so the potential's structures are approximate.", "check_against_measurements": "None of these values has been checked against measurements.", "atoms_in_the_cell": {"Ge": 30, "S": 51}, "shows_crystalline_order": false, "formation_energy_ev_per_atom": -0.275, "r2scan_gap_ev": 1.469, "r2scan_gap_without_tail_states_ev": 2.22, "hse06_gap_ev": 2.038, "hse06_gap_without_tail_states_ev": 2.836, "relaxation": {"converged": true, "steps": 14, "energy_change_ev": -2.026, "largest_force_left_ev_per_angstrom": 0.051}, "structure_from_the_learned_potential": {"cubic_cell_side_angstrom": 13.08, "positions_angstrom": {"Ge": [[4.641, 0.692, 2.224], [11.84, 4.968, 4.306], [2.424, 2.441, 7.493], [9.288, 11.818, 11.735], [11.66, 2.468, 12.379], [5.221, 11.251, 9.734], [0.037, 5.478, 11.766], [11.668, 5.064, 1.84], [11.058, 11.096, 8.87], [10.483, 7.23, 1.683], [0.452, 8.246, 3.522], [0.635, 4.463, 8.526], [12.479, 12.537, 11.721], [4.585, 1.502, 5.062], [7.085, 4.651, 9.821], [7.441, 6.091, 2.817], [6.678, 12.07, 0.066], [6.512, 9.364, 4.474], [12.148, 11.7, 4.403], [4.748, 7.253, 10.706], [5.621, 1.631, 8.319], [10.534, 0.865, 6.511], [2.031, 8.286, 11.642], [10.205, 4.53, 7.538], [3.11, 10.263, 3.452], [9.555, 10.361, 6.307], [3.429, 11.491, 12.849], [11.473, 1.76, 3.388], [3.713, 7.3, 5.097], [7.594, 6.98, 12.55]], "S": [[2.76, 12.956, 1.346], [12.981, 7.657, 11.294], [3.706, 2.182, 9.283], [6.739, 8.259, 10.914], [6.025, 7.035, 4.569], [10.252, 2.385, 8.144], [8.704, 11.418, 0.758], [3.684, 12.565, 10.956], [5.246, 10.439, 0.52], [12.462, 13.001, 2.609], [9.351, 12.278, 7.672], [12.876, 2.989, 4.647], [2.666, 0.847, 5.986], [5.016, 5.457, 9.388], [5.694, 12.572, 7.819], [9.105, 7.655, 3.359], [12.956, 6.782, 5.092], [12.51, 12.946, 6.222], [12.24, 8.676, 1.777], [9.698, 7.698, 12.726], [0.599, 5.13, 0.837], [8.521, 5.722, 8.476], [10.375, 0.718, 11.406], [1.67, 10.117, 12.882], [4.115, 2.631, 3.2], [4.226, 9.601, 5.451], [12.873, 12.212, 9.424], [1.705, 4.767, 10.486], [10.742, 2.906, 1.454], [3.519, 6.883, 12.558], [7.209, 12.299, 10.948], [5.911, 2.707, 6.368], [11.287, 9.444, 7.384], [10.161, 10.096, 10.659], [10.136, 10.745, 4.187], [3.206, 8.61, 9.754], [0.804, 10.205, 4.668], [7.164, 2.41, 9.745], [0.363, 2.27, 8.353], [11.979, 5.79, 8.165], [11.229, 4.352, 11.275], [2.63, 7.919, 2.876], [5.482, 12.773, 4.053], [9.598, 1.298, 4.546], [9.841, 4.851, 5.368], [0.524, 1.523, 12.166], [6.171, 1.068, 0.664], [7.662, 9.267, 6.547], [2.245, 4.595, 6.932], [6.392, 7.44, 1.245], [7.543, 4.813, 12.019]]}}, "structure_relaxed_by_dft": {"cubic_cell_side_angstrom": 13.08, "positions_angstrom": {"Ge": [[4.739, 0.833, 2.063], [11.866, 5.181, 4.371], [2.408, 2.422, 7.507], [9.127, 11.456, 11.381], [10.844, 2.498, 12.214], [5.326, 11.088, 9.515], [0.053, 5.526, 11.96], [11.635, 5.16, 1.906], [11.223, 10.908, 8.878], [10.386, 7.27, 1.682], [0.374, 8.321, 3.506], [0.614, 4.301, 8.71], [12.288, 12.48, 11.876], [4.644, 1.606, 4.933], [7.073, 4.613, 9.874], [7.387, 5.82, 2.992], [6.811, 12.048, 0.087], [6.723, 9.209, 4.293], [12.154, 11.873, 4.385], [4.725, 7.188, 10.724], [5.689, 1.656, 8.238], [10.578, 0.846, 6.6], [2.126, 8.34, 11.716], [10.22, 4.458, 7.572], [3.129, 10.398, 3.368], [9.667, 10.292, 6.225], [3.524, 11.586, 12.748], [11.483, 2.005, 3.557], [3.714, 7.421, 5.058], [7.515, 6.931, 12.664]], "S": [[2.881, 0.224, 0.999], [0.001, 7.742, 11.51], [3.776, 2.149, 9.204], [6.694, 8.21, 11.024], [6.07, 6.946, 4.697], [10.24, 2.31, 8.237], [8.828, 11.215, 0.509], [3.782, 12.41, 10.746], [5.27, 10.574, 0.661], [12.42, 0.166, 2.645], [9.508, 12.168, 7.657], [12.936, 3.217, 4.742], [2.69, 1.029, 5.815], [5.059, 5.474, 9.343], [5.863, 12.605, 7.767], [9.152, 7.462, 3.458], [12.997, 6.949, 5.2], [12.589, 13.024, 6.254], [12.126, 8.745, 1.792], [9.599, 7.768, 12.756], [0.624, 5.128, 1.044], [8.426, 5.59, 8.363], [10.282, 0.099, 10.799], [1.801, 10.189, 12.971], [4.367, 2.797, 3.052], [4.345, 9.695, 5.27], [0.001, 11.673, 9.596], [1.653, 4.699, 10.65], [10.541, 3.169, 1.862], [3.56, 6.89, 12.627], [7.046, 12.232, 10.934], [5.997, 2.744, 6.267], [11.455, 9.42, 7.223], [9.815, 9.743, 10.188], [10.174, 10.878, 4.144], [3.235, 8.569, 9.769], [0.768, 10.333, 4.583], [7.143, 2.383, 9.788], [0.436, 2.089, 8.473], [11.973, 5.637, 8.342], [11.092, 4.809, 11.726], [2.507, 8.039, 2.84], [5.296, 12.777, 3.931], [9.621, 1.418, 4.701], [9.887, 5.043, 5.456], [12.924, 1.663, 12.012], [6.518, 1.058, 0.755], [7.81, 9.213, 6.436], [2.165, 4.606, 7.098], [6.33, 7.183, 1.394], [7.501, 4.76, 12.067]]}}, "run_times": ["a learned potential's quench at 0.5 K/ps in LAMMPS, 4 melts to a run, 4 runs (400 atoms): 6,457 to 7,857 s each on 4 vCPUs (AMD EPYC, Intel Xeon).", "a learned potential's quench of 6 small cells in LAMMPS (81 atoms): 324 s on 4 vCPUs (AMD EPYC).", "r²SCAN-D3 relaxation, 6 runs (81 atoms): 57 to 189 s each on 16 vCPUs (AMD EPYC).", "r²SCAN-D3 single point, 6 runs (81 atoms): 6 to 14 s each on 16 vCPUs (AMD EPYC, Intel Xeon).", "HSE06 single point, 6 runs (81 atoms): 22 to 55 s each on 16 vCPUs (AMD EPYC, Intel Xeon)."]}